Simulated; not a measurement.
{"series": "Guests at the Σ11 (113)[1-10] symmetric tilt boundary of Ir (fcc)", "what_changes": "the guest", "about": "These values are gathered from the members' own records, and the series may have further members that aren't given here. A pair of members is compared in the methods that have both. The methods disagree on it if two put it in opposite orders, each by more than any stated margin, and it's otherwise too close to tell if one is within that margin. Signs are counted likewise. A percentage is null where the mean size is within the margin. Agreement between methods doesn't show that they're right.", "quantities": [{"quantity": "segregation energy, in eV: the guest's lowest form at the boundary less its lowest in the bulk, so negative where it's bound", "methods_and_checks": [{"for": ["H", "B", "C", "N", "O", "F", "Mg", "Al", "Si", "P", "S", "Cl", "Sc", "Ti", "Cu", "Zn", "Ge", "Nb", "Mo", "Ru", "Pd", "Ag", "Sn", "Hf", "Ta", "W", "Pt", "Th"], "about": "r²SCAN relaxations, from a learned potential's search, with the other methods as single points on those structures, scaled to their own lattices. They're at 0 K, with one guest in a small periodic cell. In our tests on 14 cases in metals, twice the area moved the lowest segregation energy by 0.04 eV on average (6% of the mean size, and at most 0.20 eV), and the change in the work of separation by 0.05 eV on average (5% of the mean size, and at most 0.39 eV). Harder searches on other potentials found a form over 0.05 eV lower, in the bulk or at the boundary, in none of 40 random cases, and on the faces in 1 of 40. This sort missed its lab check, of segregation energies in metals. Differences between guests' enthalpies in one metal were off by 0.43 eV, or 139% of their measured size. The median of three of our higher-energy boundaries stood for a polycrystal. Ours is the lowest site's energy at 0 K, while a measurement is made hot, and averages over many sites."}, {"for": ["Cr", "Mn", "Co"], "about": "r²SCAN relaxations, from a learned potential's search, with the other methods as single points on those structures, scaled to their own lattices. They're at 0 K, with one guest in a small periodic cell. In our tests on 14 cases in metals, twice the area moved the lowest segregation energy by 0.04 eV on average (6% of the mean size, and at most 0.20 eV), and the change in the work of separation by 0.05 eV on average (5% of the mean size, and at most 0.39 eV). Harder searches on other potentials found a form over 0.05 eV lower, in the bulk or at the boundary, in none of 40 random cases, and on the faces in 1 of 40. This sort missed its lab check, of segregation energies in metals. Differences between guests' enthalpies in one metal were off by 0.43 eV, or 139% of their measured size. The median of three of our higher-energy boundaries stood for a polycrystal. Ours is the lowest site's energy at 0 K, while a measurement is made hot, and averages over many sites."}], "members": [{"member": "H", "r²SCAN": -0.43, "PBEsol": -0.38, "RPBE": -0.39}, {"member": "B", "r²SCAN": -1.12, "PBEsol": -1.25, "RPBE": -1.04}, {"member": "C", "note": "In PBEsol, at the boundary, there's no value. Another form or spin state lies over 0.05 eV below r²SCAN's lowest there, in that method.", "r²SCAN": -0.56, "RPBE": -0.5}, {"member": "N", "r²SCAN": -0.5, "PBEsol": -0.61, "RPBE": -0.43}, {"member": "O", "r²SCAN": -0.61, "PBEsol": -0.71, "RPBE": -0.64}, {"member": "F", "r²SCAN": -1.23, "PBEsol": -1.09, "RPBE": -1.08}, {"member": "Mg", "r²SCAN": -0.21, "PBEsol": -0.25, "RPBE": -0.24}, {"member": "Al", "r²SCAN": -0.21, "PBEsol": -0.23, "RPBE": -0.21}, {"member": "Si", "r²SCAN": -0.54, "PBEsol": -0.54, "RPBE": -0.52}, {"member": "P", "r²SCAN": -0.98, "PBEsol": -0.98, "RPBE": -0.89}, {"member": "S", "r²SCAN": -0.9, "PBEsol": -0.88, "RPBE": -0.8}, {"member": "Cl", "r²SCAN": -1.23, "PBEsol": -1.13, "RPBE": -1.11}, {"member": "Sc", "r²SCAN": -0.28, "PBEsol": -0.3, "RPBE": -0.29}, {"member": "Ti", "r²SCAN": 0.0, "PBEsol": 0.0, "RPBE": 0.0}, {"member": "Cr", "r²SCAN": 0.0, "PBEsol": -0.01, "RPBE": -0.01}, {"member": "Mn", "r²SCAN": -0.11, "PBEsol": -0.05, "RPBE": -0.07}, {"member": "Co", "r²SCAN": -0.12, "PBEsol": -0.11, "RPBE": -0.11}, {"member": "Cu", "r²SCAN": -0.23, "PBEsol": -0.23, "RPBE": -0.21}, {"member": "Zn", "r²SCAN": -0.25, "PBEsol": -0.26, "RPBE": -0.23}, {"member": "Ge", "r²SCAN": -0.57, "PBEsol": -0.58, "RPBE": -0.54}, {"member": "Nb", "PBEsol": -0.12}, {"member": "Mo", "r²SCAN": -0.04, "PBEsol": -0.05, "RPBE": -0.04}, {"member": "Ru", "r²SCAN": -0.01, "PBEsol": -0.01, "RPBE": -0.01}, {"member": "Pd", "r²SCAN": -0.23, "PBEsol": -0.22, "RPBE": -0.23}, {"member": "Ag", "r²SCAN": -0.44, "PBEsol": -0.43, "RPBE": -0.43}, {"member": "Sn", "r²SCAN": -0.45, "PBEsol": -0.48, "RPBE": -0.43}, {"member": "Hf", "r²SCAN": -0.31, "PBEsol": -0.34, "RPBE": -0.32}, {"member": "Ta", "r²SCAN": -0.07, "PBEsol": -0.1}, {"member": "W", "r²SCAN": -0.05, "PBEsol": -0.06, "RPBE": -0.05}, {"member": "Pt", "r²SCAN": -0.18, "PBEsol": -0.18, "RPBE": -0.17}, {"member": "Th", "r²SCAN": -1.18, "PBEsol": -1.17, "RPBE": -1.09}]}, {"quantity": "change in the ideal work of separation, in eV for each guest, when the boundary is parted into two free faces, with the guest in its lowest form on or just under either face", "methods_and_checks": [{"for": ["H", "B", "C", "N", "O", "F", "Mg", "Al", "Si", "P", "S", "Cl", "Sc", "Ti", "Cu", "Zn", "Ge", "Nb", "Mo", "Ru", "Pd", "Ag", "Sn", "Hf", "Ta", "W", "Pt", "Th"], "about": "r²SCAN relaxations, from a learned potential's search, with the other methods as single points on those structures, scaled to their own lattices. They're at 0 K, with one guest in a small periodic cell. In our tests on 14 cases in metals, twice the area moved the lowest segregation energy by 0.04 eV on average (6% of the mean size, and at most 0.20 eV), and the change in the work of separation by 0.05 eV on average (5% of the mean size, and at most 0.39 eV). Harder searches on other potentials found a form over 0.05 eV lower, in the bulk or at the boundary, in none of 40 random cases, and on the faces in 1 of 40. This sort passed its lab check, of the sign of a guest's effect on cohesion in metals. Most of those measurements are loose, and the size of the change is unchecked."}, {"for": ["Cr", "Mn", "Co"], "about": "r²SCAN relaxations, from a learned potential's search, with the other methods as single points on those structures, scaled to their own lattices. They're at 0 K, with one guest in a small periodic cell. In our tests on 14 cases in metals, twice the area moved the lowest segregation energy by 0.04 eV on average (6% of the mean size, and at most 0.20 eV), and the change in the work of separation by 0.05 eV on average (5% of the mean size, and at most 0.39 eV). Harder searches on other potentials found a form over 0.05 eV lower, in the bulk or at the boundary, in none of 40 random cases, and on the faces in 1 of 40. This sort passed its lab check, of the sign of a guest's effect on cohesion in metals. Most of those measurements are loose, and the size of the change is unchecked."}], "members": [{"member": "H", "r²SCAN": -1.45, "PBEsol": -1.38, "RPBE": -1.32}, {"member": "B", "r²SCAN": -0.96, "PBEsol": -0.84, "RPBE": -0.74}, {"member": "C", "note": "In PBEsol, at the boundary, there's no value. Another form or spin state lies over 0.05 eV below r²SCAN's lowest there, in that method.", "r²SCAN": -1.77, "RPBE": -1.56}, {"member": "N", "r²SCAN": -2.89, "PBEsol": -2.91, "RPBE": -2.96}, {"member": "O", "r²SCAN": -3.75, "PBEsol": -3.99, "RPBE": -3.73}, {"member": "F", "r²SCAN": -3.71, "PBEsol": -4.01, "RPBE": -3.75}, {"member": "Mg", "r²SCAN": -1.13, "PBEsol": -1.35, "RPBE": -0.94}, {"member": "Al", "r²SCAN": -0.47, "PBEsol": -0.59, "RPBE": -0.32}, {"member": "Si", "r²SCAN": -1.35, "PBEsol": -1.33, "RPBE": -1.19}, {"member": "P", "r²SCAN": -3.03, "PBEsol": -2.9, "RPBE": -2.78}, {"member": "S", "r²SCAN": -4.09, "PBEsol": -3.93, "RPBE": -3.83}, {"member": "Cl", "r²SCAN": -5.74, "PBEsol": -5.57, "RPBE": -5.54}, {"member": "Sc", "r²SCAN": -0.66, "PBEsol": -0.81, "RPBE": -0.53}, {"member": "Ti", "r²SCAN": -0.13, "PBEsol": -0.12, "RPBE": -0.12}, {"member": "Cr", "r²SCAN": -0.15, "PBEsol": -0.07, "RPBE": -0.1}, {"member": "Mn", "r²SCAN": -0.46, "RPBE": -0.19}, {"member": "Co", "note": "In r²SCAN, on the faces, the final single point has forces of up to 0.30 eV/Å, so the form may lie somewhat lower.", "r²SCAN": -0.24}, {"member": "Cu", "r²SCAN": -0.68, "PBEsol": -0.75, "RPBE": -0.72}, {"member": "Zn", "r²SCAN": -1.0, "PBEsol": -1.13, "RPBE": -1.02}, {"member": "Ge", "r²SCAN": -2.11, "PBEsol": -2.11, "RPBE": -1.96}, {"member": "Nb", "r²SCAN": 0.07, "RPBE": 0.06}, {"member": "Mo", "r²SCAN": 0.05, "PBEsol": 0.04, "RPBE": 0.04}, {"member": "Ru", "r²SCAN": -0.04, "PBEsol": -0.03, "RPBE": -0.04}, {"member": "Pd", "r²SCAN": -0.75, "PBEsol": -0.7, "RPBE": -0.8}, {"member": "Ag", "r²SCAN": -1.63, "PBEsol": -1.6, "RPBE": -1.69}, {"member": "Sn", "r²SCAN": -2.62, "PBEsol": -2.7, "RPBE": -2.49}, {"member": "Hf", "r²SCAN": -0.02, "PBEsol": -0.12, "RPBE": 0.01}, {"member": "Ta", "r²SCAN": 0.04, "PBEsol": 0.06, "RPBE": 0.04}, {"member": "W", "r²SCAN": 0.04, "PBEsol": 0.04, "RPBE": 0.03}, {"member": "Pt", "r²SCAN": -0.59, "PBEsol": -0.61, "RPBE": -0.59}, {"member": "Th", "r²SCAN": -3.77, "PBEsol": -3.71, "RPBE": -3.19}]}]}